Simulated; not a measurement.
{"material": "Cmcm TlI(111) on P4mm BaTiO₃(110)", "family": "junctions of semiconductors and insulators", "design": {"substrate": "BaTiO3", "film": "TlI", "fit": 1}, "method": "One abrupt interface between two stoichiometric slabs in vacuum, at 0 K, with the film strained to the substrate. Indices are on the axes of each space group's standard setting. Each crystal was relaxed beforehand in r²SCAN+rVV10 in VASP. The learned potential PET-MAD ranked its faces and endings, and with D3 chose the arrangement, and but for magnetic metals and some other magnets set the film's thinning and inner displacements and each slab's far face, which DFT holds as they are. r²SCAN+rVV10 in our DFT code (PAW, 480 eV, dipole correction) relaxed up to 6 Å on each side of the interface, and the same atoms of each slab alone, for up to three pairs of endings. The values are those of the pair with the highest work of separation less the cost of its two cuts, which is the potential's less what the bare slabs gain in DFT. Band edges are those of the unstrained bulk crystals in HSE06, plus any spin–orbit shift, lined up by the atoms' potentials in each slab's middle, and followed to the interface along any field there. The spin–orbit shifts of TlI are HSE06's own, on that build. They're how far the whole zone's edges move, against the mean potential, when the coupling is turned on. The spin–orbit shifts of BaTiO₃ are from r²SCAN in VASP.", "check_against_measurements": {"summary": "The valence offsets were compared with published measurements on 103 pairs, whatever face was measured, and the conduction offsets on 40, many of them derived from measured gaps. They were 0.91 and 0.93 eV off (root mean square). Half of the valence offsets were within 0.38 eV, but 19 missed by over 1 eV, and the worst by 3.9 eV. Sorted afterwards, those with a face that is said to be made neutral by a partly filled plane, or with a warning of a field, did no better than predicting no change, and those with a gap of over 6 eV were about 1.2 eV off. The work and the dipole are unchecked. About a fifth of the library was added after this comparison: most of its magnets, ordered alloys and semimetals, every crystal of over 24 atoms, and those with Pr, Nd or a noble gas.", "properties": {"valence offset": {"bar": "missed, with a mean error in a change of 0.92 eV, against a bar of 0.35 and 1.76 for predicting no change", "least_change_taken_as_resolved": "0.95 eV"}, "conduction offset": {"bar": "missed, with a mean error in a change of 0.70 eV, against a bar of 0.35 and 1.42 for predicting no change", "least_change_taken_as_resolved": "0.95 eV"}}}, "known_limit": "Our DFT code often warns that a k-mesh, which is shifted off Γ, lacks the crystal's symmetry. For 107 bulk crystals with that warning, the HSE06 gaps were within 0.1 eV of VASP's. Its effect on the slabs is untested.", "warnings": ["Nothing tests how far the two crystals would react in time, or whether this interface could be grown. Other faces, endings or oxygen contents can give very different values."], "caution": "Some of these results are doubtful; see the notes after them.", "substrate": {"formula": "BaTiO3", "space_group": "P4mm", "lattice_lengths_A": [3.976, 3.976, 4.038], "face": "(110)", "cells_in_the_ending": 1, "outer_planes_before_relaxing": "O, BaTiO at 1.4 Å, O₂ at 2.8 Å (the cut goes through a plane of O₂, and leaves it partly filled, with O)", "on_the_relaxed_bare_face": "each element's outermost atom lies at a depth of 0.0 Å for O, 1.0 Å for Ba and 1.2 Å for Ti", "hse06_gap_eV": 3.28, "r2scan_rvv10_gap_without_spin_orbit_coupling_eV": 2.21, "spin_orbit_coupling_included": true, "bare_ionisation_energy_eV": 6.91, "bare_electron_affinity_eV": 3.62}, "film": {"formula": "TlI", "space_group": "Cmcm", "lattice_lengths_A": [4.593, 12.852, 5.215], "face": "(111)", "cells_in_the_ending": 1, "outer_planes_before_relaxing": "TlI, TlI at 0.9 Å", "on_the_relaxed_bare_face": "each element's outermost atom lies at a depth of 0.0 Å for I and 0.0 Å for Tl", "note": "The lattice lengths are the unstrained crystal's, and the bare levels the strained film's.", "hse06_gap_eV": 2.14, "r2scan_rvv10_gap_without_spin_orbit_coupling_eV": 2.4, "spin_orbit_coupling_included": true, "bare_ionisation_energy_eV": 5.61, "bare_electron_affinity_eV": 3.47}, "fit": "2 cells of TlI(111) on 4 of BaTiO₃(110), with [10-1] along [1-11], in 90.8 Å² and 188 atoms; the film is strained by +1.2% and −2.9% in the plane and +0.6% along its normal", "values": {"valence_offset_eV": 1.45, "conduction_offset_eV": 0.31, "work_of_separation_J_per_m2": 0.63, "shortest_distance_across_A": 2.71, "interface_dipole_eV": 0.15, "alignment": "staggered (type II), with the lower conduction edge in BaTiO₃ and the higher valence edge in TlI"}, "standard_errors": {}, "definitions": {"valence_offset_eV": "The film's valence edge less the substrate's.", "conduction_offset_eV": "The film's conduction edge less the substrate's.", "work_of_separation_J_per_m2": "The energy to part the interface into two relaxed slabs, with the film still strained.", "shortest_distance_across_A": "The shortest distance between an atom of the substrate and one of the film.", "interface_dipole_eV": "How far joining raises the film's levels against the substrate's, from where a common vacuum level puts them."}, "search": ["the learned potential PET-MAD, with D3's dispersion, relaxed 32 placings, and has a work of separation of 0.64 J/m² for this one", "BaTiO₃ ends, before relaxing and in one cell of its face, in O, BaTiO at 1.4 Å, O₂ at 2.8 Å (the cut goes through a plane of O₂, and leaves it partly filled, with O)", "TlI ends, before relaxing and in one cell of its face, in TlI, TlI at 0.9 Å"], "other_endings": [], "bonding": "shortest distance across 2.71 Å (Tl–O, the film's atom first); contacts within 1.17 times their covalent radii and 0.7 Å of both atoms' shortest: I–Ti 2.2 per nm² at 3.31–3.33 Å, I–Ba 8.8 per nm² at 3.57–3.98 Å", "structure": {"cell_A": [[4.038, 5.623, 0.0], [-12.114, 5.623, 0.0], [0.0, 0.0, 51.84]], "symbols": "O Ba Ti O O O Ba Ti O O O Ba Ti O O O Ba Ti O O O Ba Ti O O O Ba Ti O O O Ba Ti O O O Ba Ti O O O Ba Ti O O O Ba Ti O O O Ba Ti O O O Ba Ti O O O Ba Ti O O O Ba Ti O O O Ba Ti O O O Ba Ti O O O Ba Ti O O O Ba Ti O O O Ba Ti O O O Ba Ti O O O Ba Ti O O O Ba Ti O O O Ba Ti O O O Ba Ti O O O Ba Ti O O O Ba Ti O O O Ba Ti O O O Ba Ti O O Tl I I Tl Tl I I Tl Tl I I Tl Tl I I Tl Tl I I Tl Tl I I Tl Tl I I Tl Tl I I Tl Tl I I Tl Tl I I Tl Tl I I Tl Tl I I Tl", "substrate_atoms": 140, "positions_from_the_learned_potential_A": [[-6.1, 7.02, 6.72], [-8.08, 5.62, 7.74], [-6.02, 8.22, 7.99], [-4.11, 8.55, 7.91], [-6.12, 9.98, 9.23], [-6.09, 7.08, 9.39], [-8.06, 8.41, 10.74], [-5.97, 5.54, 10.7], [-4.13, 5.61, 10.7], [-6.1, 7.03, 12.13], [-6.1, 9.84, 12.13], [-8.06, 5.62, 13.53], [-5.99, 8.43, 13.53], [-4.12, 8.43, 13.53], [-6.1, 9.84, 14.94], [-6.1, 7.03, 14.94], [-8.06, 8.43, 16.34], [-5.99, 5.62, 16.34], [-4.12, 5.62, 16.34], [-6.1, 7.03, 17.75], [-6.1, 9.84, 17.75], [-8.06, 5.62, 19.16], [-5.99, 8.43, 19.16], [-4.12, 8.43, 19.16], [-6.1, 9.87, 20.59], [-6.11, 7.08, 20.54], [-8.06, 8.44, 21.95], [-5.98, 5.57, 21.99], [-4.14, 5.65, 21.99], [-6.09, 7.1, 23.33], [-6.11, 10.0, 23.45], [-8.08, 5.6, 24.89], [-6.01, 8.28, 24.73], [-4.12, 8.52, 24.77], [-6.16, 7.13, 26.05], [-2.06, 7.02, 6.72], [-4.04, 5.62, 7.74], [-1.98, 8.22, 7.99], [-4.11, 2.93, 7.91], [-6.12, 4.35, 9.23], [-2.05, 7.08, 9.39], [-4.02, 8.41, 10.74], [-1.93, 5.54, 10.7], [-0.09, 5.61, 10.7], [-2.06, 7.03, 12.13], [-6.1, 4.22, 12.13], [-4.03, 5.62, 13.53], [-5.99, 2.81, 13.53], [-4.12, 2.81, 13.53], [-6.1, 4.22, 14.94], [-2.06, 7.03, 14.94], [-4.03, 8.43, 16.34], [-1.95, 5.62, 16.34], [-0.08, 5.62, 16.34], [-2.06, 7.03, 17.75], [-6.1, 4.22, 17.75], [-4.03, 5.62, 19.16], [-5.99, 2.81, 19.16], [-4.12, 2.81, 19.16], [-6.1, 4.24, 20.59], [-2.07, 7.06, 20.54], [-4.03, 8.43, 21.96], [-1.94, 5.59, 21.98], [-0.1, 5.65, 21.99], [-2.07, 7.11, 23.3], [-6.13, 4.37, 23.43], [-4.05, 5.59, 24.87], [-1.98, 8.26, 24.74], [-4.14, 2.92, 24.74], [-2.05, 7.01, 25.98], [-10.14, 7.02, 6.72], [-8.08, 11.24, 7.74], [-10.05, 8.22, 7.99], [-8.15, 8.55, 7.91], [1.96, 4.35, 9.23], [-10.13, 7.08, 9.39], [0.02, 2.79, 10.74], [-10.01, 5.54, 10.7], [-8.17, 5.61, 10.7], [-10.14, 7.03, 12.13], [1.97, 4.22, 12.13], [-12.1, 5.62, 13.53], [-10.03, 8.43, 13.53], [-8.16, 8.43, 13.53], [1.97, 4.22, 14.94], [-10.14, 7.03, 14.94], [0.01, 2.81, 16.34], [-10.03, 5.62, 16.34], [-8.16, 5.62, 16.34], [-10.14, 7.03, 17.75], [1.97, 4.22, 17.75], [-12.1, 5.62, 19.16], [-10.03, 8.43, 19.16], [-8.16, 8.43, 19.16], [1.98, 4.25, 20.59], [-10.15, 7.08, 20.54], [0.02, 2.82, 21.95], [-10.01, 5.58, 21.98], [-8.17, 5.66, 21.98], [-10.13, 7.11, 23.31], [1.96, 4.37, 23.43], [-12.1, 5.63, 24.88], [-10.03, 8.29, 24.72], [-8.14, 8.56, 24.73], [-10.14, 7.11, 26.01], [-2.06, 1.4, 6.72], [-0.0, 5.62, 7.74], [-1.98, 2.59, 7.99], [-0.07, 2.93, 7.91], [-2.08, 4.35, 9.23], [-2.05, 1.46, 9.39], [-4.02, 2.79, 10.74], [2.1, 5.54, 10.7], [3.95, 5.61, 10.7], [-2.06, 1.41, 12.13], [-2.06, 4.22, 12.13], [0.01, 5.62, 13.53], [-1.95, 2.81, 13.53], [-0.08, 2.81, 13.53], [-2.06, 4.22, 14.94], [-2.06, 1.41, 14.94], [-4.03, 2.81, 16.34], [2.09, 5.62, 16.34], [3.95, 5.62, 16.34], [-2.06, 1.41, 17.75], [-2.06, 4.22, 17.75], [0.01, 5.62, 19.16], [-1.95, 2.81, 19.16], [-0.08, 2.81, 19.16], [-2.06, 4.24, 20.6], [-2.07, 1.45, 20.54], [-4.03, 2.81, 21.95], [2.1, 5.57, 21.98], [3.95, 5.65, 21.98], [-2.05, 1.47, 23.33], [-2.08, 4.38, 23.46], [0.02, 5.62, 24.9], [-1.96, 2.67, 24.69], [-0.08, 2.94, 24.76], [-2.1, 1.61, 26.07], [1.35, 5.13, 45.06], [-1.01, 2.5, 45.12], [-7.34, 9.83, 44.29], [-9.59, 7.16, 44.19], [-0.36, 1.45, 41.91], [1.34, 4.5, 41.75], [-8.92, 6.26, 40.98], [-7.24, 9.32, 40.88], [2.07, 3.4, 38.48], [-0.26, 0.83, 38.38], [-6.49, 8.2, 37.61], [-8.82, 5.62, 37.51], [-7.59, 10.94, 35.13], [-9.92, 8.37, 35.03], [-2.01, 1.68, 34.26], [-6.36, 7.54, 34.16], [-9.15, 7.34, 31.92], [-7.46, 10.35, 31.7], [0.44, 3.55, 31.13], [2.05, 6.52, 30.9], [-8.01, 7.44, 28.07], [-6.07, 10.05, 27.68], [2.03, 4.41, 27.55], [-0.03, 1.88, 27.95], [-4.71, 7.94, 45.06], [-7.07, 5.31, 45.12], [-1.28, 7.02, 44.29], [-3.54, 4.35, 44.19], [-6.42, 4.26, 41.91], [-4.72, 7.31, 41.75], [-2.86, 3.45, 40.98], [-1.18, 6.51, 40.88], [-3.99, 6.21, 38.48], [-6.32, 3.64, 38.38], [-0.43, 5.39, 37.61], [-2.76, 2.81, 37.51], [-1.53, 8.13, 35.13], [-3.86, 5.56, 35.03], [-8.07, 4.49, 34.26], [-0.3, 4.73, 34.16], [-3.0, 4.61, 31.53], [-1.38, 7.63, 31.55], [-5.63, 6.59, 30.99], [-8.04, 4.02, 30.8], [-0.07, 7.37, 28.04], [-2.13, 4.46, 28.06], [-6.1, 4.32, 27.55], [-4.12, 7.32, 27.93]], "relaxed_positions_A": [[-6.1, 7.02, 6.72], [-8.08, 5.62, 7.74], [-6.02, 8.22, 7.99], [-4.11, 8.55, 7.91], [-6.12, 9.98, 9.23], [-6.09, 7.08, 9.39], [-8.06, 8.41, 10.74], [-5.97, 5.54, 10.7], [-4.13, 5.61, 10.7], [-6.1, 7.03, 12.13], [-6.1, 9.84, 12.13], [-8.06, 5.62, 13.53], [-5.99, 8.43, 13.53], [-4.12, 8.43, 13.53], [-6.1, 9.84, 14.94], [-6.1, 7.03, 14.94], [-8.06, 8.43, 16.34], [-5.99, 5.62, 16.34], [-4.12, 5.62, 16.34], [-6.1, 7.03, 17.75], [-6.1, 9.84, 17.75], [-8.06, 5.62, 19.16], [-5.99, 8.43, 19.16], [-4.12, 8.43, 19.16], [-6.1, 9.87, 20.59], [-6.11, 7.07, 20.54], [-8.06, 8.44, 21.95], [-5.99, 5.57, 21.98], [-4.13, 5.65, 21.99], [-6.1, 7.1, 23.33], [-6.11, 10.0, 23.46], [-8.09, 5.61, 24.88], [-6.02, 8.29, 24.71], [-4.12, 8.52, 24.77], [-6.17, 7.15, 26.05], [-2.06, 7.02, 6.72], [-4.04, 5.62, 7.74], [-1.98, 8.22, 7.99], [-4.11, 2.93, 7.91], [-6.12, 4.35, 9.23], [-2.05, 7.08, 9.39], [-4.02, 8.41, 10.74], [-1.93, 5.54, 10.7], [-0.09, 5.61, 10.7], [-2.06, 7.03, 12.13], [-6.1, 4.22, 12.13], [-4.03, 5.62, 13.53], [-5.99, 2.81, 13.53], [-4.12, 2.81, 13.53], [-6.1, 4.22, 14.94], [-2.06, 7.03, 14.94], [-4.03, 8.43, 16.34], [-1.95, 5.62, 16.34], [-0.08, 5.62, 16.34], [-2.06, 7.03, 17.75], [-6.1, 4.22, 17.75], [-4.03, 5.62, 19.16], [-5.99, 2.81, 19.16], [-4.12, 2.81, 19.16], [-6.1, 4.24, 20.59], [-2.07, 7.06, 20.54], [-4.03, 8.44, 21.96], [-1.94, 5.59, 21.98], [-0.09, 5.65, 21.99], [-2.07, 7.12, 23.29], [-6.13, 4.37, 23.43], [-4.05, 5.6, 24.86], [-1.98, 8.26, 24.73], [-4.13, 2.92, 24.73], [-2.05, 7.02, 25.97], [-10.14, 7.02, 6.72], [-8.08, 11.24, 7.74], [-10.05, 8.22, 7.99], [-8.15, 8.55, 7.91], [1.96, 4.35, 9.23], [-10.13, 7.08, 9.39], [0.02, 2.79, 10.74], [-10.01, 5.54, 10.7], [-8.17, 5.61, 10.7], [-10.14, 7.03, 12.13], [1.97, 4.22, 12.13], [-12.1, 5.62, 13.53], [-10.03, 8.43, 13.53], [-8.16, 8.43, 13.53], [1.97, 4.22, 14.94], [-10.14, 7.03, 14.94], [0.01, 2.81, 16.34], [-10.03, 5.62, 16.34], [-8.16, 5.62, 16.34], [-10.14, 7.03, 17.75], [1.97, 4.22, 17.75], [-12.1, 5.62, 19.16], [-10.03, 8.43, 19.16], [-8.16, 8.43, 19.16], [1.98, 4.24, 20.59], [-10.14, 7.07, 20.54], [0.02, 2.82, 21.95], [-10.02, 5.59, 21.98], [-8.17, 5.66, 21.98], [-10.13, 7.12, 23.31], [1.96, 4.38, 23.43], [-12.11, 5.63, 24.87], [-10.04, 8.3, 24.72], [-8.14, 8.55, 24.73], [-10.14, 7.1, 26.0], [-2.06, 1.4, 6.72], [-0.0, 5.62, 7.74], [-1.98, 2.59, 7.99], [-0.07, 2.93, 7.91], [-2.08, 4.35, 9.23], [-2.05, 1.46, 9.39], [-4.02, 2.79, 10.74], [2.1, 5.54, 10.7], [3.95, 5.61, 10.7], [-2.06, 1.41, 12.13], [-2.06, 4.22, 12.13], [0.01, 5.62, 13.53], [-1.95, 2.81, 13.53], [-0.08, 2.81, 13.53], [-2.06, 4.22, 14.94], [-2.06, 1.41, 14.94], [-4.03, 2.81, 16.34], [2.09, 5.62, 16.34], [3.95, 5.62, 16.34], [-2.06, 1.41, 17.75], [-2.06, 4.22, 17.75], [0.01, 5.62, 19.16], [-1.95, 2.81, 19.16], [-0.08, 2.81, 19.16], [-2.06, 4.24, 20.6], [-2.07, 1.45, 20.54], [-4.03, 2.82, 21.95], [2.1, 5.58, 21.97], [3.95, 5.66, 21.98], [-2.05, 1.48, 23.32], [-2.08, 4.38, 23.47], [0.02, 5.63, 24.88], [-1.97, 2.68, 24.69], [-0.07, 2.93, 24.75], [-2.1, 1.59, 26.05], [1.34, 5.15, 45.03], [-1.02, 2.52, 45.08], [-7.34, 9.86, 44.25], [-9.6, 7.19, 44.15], [-0.36, 1.48, 41.87], [1.34, 4.52, 41.72], [-8.92, 6.28, 40.94], [-7.24, 9.35, 40.84], [2.06, 3.43, 38.44], [-0.27, 0.86, 38.34], [-6.49, 8.22, 37.57], [-8.82, 5.65, 37.47], [-7.59, 10.96, 35.09], [-9.92, 8.39, 34.99], [-2.02, 1.7, 34.22], [-6.36, 7.56, 34.12], [-9.18, 7.33, 31.9], [-7.48, 10.36, 31.69], [0.43, 3.57, 31.12], [2.03, 6.53, 30.87], [-7.97, 7.45, 28.05], [-6.06, 10.07, 27.73], [2.04, 4.4, 27.56], [0.0, 1.87, 27.95], [-4.71, 7.96, 45.03], [-7.07, 5.33, 45.08], [-1.28, 7.05, 44.25], [-3.54, 4.38, 44.15], [-6.42, 4.29, 41.87], [-4.72, 7.33, 41.72], [-2.86, 3.47, 40.94], [-1.19, 6.54, 40.84], [-3.99, 6.24, 38.44], [-6.32, 3.67, 38.34], [-0.44, 5.41, 37.57], [-2.76, 2.84, 37.47], [-1.54, 8.15, 35.09], [-3.87, 5.58, 34.99], [-8.07, 4.51, 34.22], [-0.31, 4.75, 34.12], [-3.03, 4.6, 31.53], [-1.39, 7.62, 31.54], [-5.62, 6.59, 30.99], [-8.03, 4.02, 30.79], [-0.07, 7.37, 28.01], [-2.12, 4.44, 28.03], [-6.09, 4.34, 27.57], [-4.11, 7.35, 27.91]], "largest_force_eV_per_A": 0.071}, "notes_on_the_results": {"warnings": ["BaTiO₃'s bare levels, and so the dipole, are those of its partly filled plane, and may be far from a real surface's. So may the line-up, where the crystals hardly bond.", "The joined cell has rearranged, moving an atom of I in TlI by 2.5 Å, and another search could end elsewhere.", "The comparison with measurements had no search of the whole zone, and took every spin–orbit shift from r²SCAN, so it doesn't test how the edges of TlI are found here."]}, "run_times": ["structure search with the learned potential PET-MAD and D3 (188 atoms): 496 s on 16 vCPUs (AMD EPYC).", "r²SCAN+rVV10 potentials and edges of a bulk crystal in our DFT code, 2 runs (4 to 5 atoms): 6 to 7 s each on 16 vCPUs (AMD EPYC, Intel Xeon).", "HSE06 band edges of a bulk crystal in our DFT code, 2 runs (4 to 5 atoms): 13 to 14 s each on 16 vCPUs (AMD EPYC, Intel Xeon).", "r²SCAN+rVV10 relaxation of a slab in our DFT code, 3 runs (48 to 188 atoms): 87 to 1,278 s each on 16 vCPUs (Intel Xeon).", "r²SCAN+rVV10 single point of a slab in our DFT code, 3 runs (48 to 188 atoms): 43 to 393 s each on 16 vCPUs (Intel Xeon).", "HSE06 band edges of BaTiO₃, at listed points and over the zone, in our DFT code (5 atoms): 11 s on 16 vCPUs (AMD EPYC).", "HSE06 band edges of TlI, at listed points and over the zone, in our DFT code (4 atoms): 14 s on 16 vCPUs (Intel Xeon).", "HSE06 band edges of TlI over the zone, without and with spin–orbit coupling, each started from r²SCAN, in our DFT code (4 atoms): 87 s on 16 vCPUs (Intel Xeon)."]}